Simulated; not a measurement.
{"property": "how strain changes a point defect's energies", "host": "germanium", "formula": "Ge", "defect": "Bi on a site of Ge paired with a vacancy of Ge", "symbol": "Bi_Ge–v_Ge", "method": "Plane-wave PAW DFT, in a supercell of 256 sites with one k-point away from Γ, Gaussian smearing of 0.01 eV and no symmetry, at 0 K and without vibrations, dispersion or spin–orbit coupling. Each charge starts from its own lowest site, structure and spin, which a search of many sites, rebonded shapes and random moves had found in r²SCAN and HSE06, without strain and with an older build. Other low shapes or spins were tried again here, and any that came lower was taken. HSE06 relaxed the atoms to 0.005 eV/Å without strain, and to 0.01 at each strain of the series. DD-r²SCAN and r²SCAN each moved the atoms again, without strain. Each method has its own lattice and elastic constants, and its cutoff's middle is 390 eV in HSE06, 450 eV in DD-r²SCAN and 450 eV in r²SCAN. DD-r²SCAN is a dielectric-dependent global hybrid on r²SCAN, whose 5.8% of exact exchange is the inverse of r²SCAN's optical permittivity. Each relaxed cell was searched for lower electronic states, with an open shell's net spin held. A strained one starts from the unstrained structure and magnetic order, so another form may come lower under strain. Dipoles come from the stress less the perfect supercell's, averaged over the defect's own symmetry. Charged formation energies have Kumagai and Oba's correction, with r²SCAN's static permittivity and its slope in the strain. Their dipoles take the band edge's own slope, in place of the program's estimated offset.", "known_error": "Against measurements, and as a share of their mean size, HSE06 missed the volumes of 12 dopants in Si, Ge, GaAs and diamond by 20% on average, the pressure shifts of 16 levels in Si, Ge, GaAs and InP by 19%, and the traceless dipoles of 6 defects in Si and diamond by 26%, with every clear sign right. Most of those levels' shifts are largely the band's own. No other host was checked, and so no oxide or nitride.", "definitions": "Strain and stress are positive in tension. The conventional cell's a lies along x and its b in the plane of x and y, and tensors are listed as xx, yy, zz, yz, xz and xy. The elastic dipole is minus the formation energy's slope in the strain, with the atoms' chemical potentials fixed. The relaxation volume is that energy's slope in the pressure, where 1 Å³ is 6.24 meV/GPa. It's the crystal's change of volume at a fixed number of sites. An atom's listed neighbours are only its nearest, and may leave out bonds that are over about a tenth longer. So these volumes and the series leave out the new site that a vacancy's atom may take elsewhere, which its formation volume and enthalpy would include. A charged defect's values depend on where its electrons go, and have the Fermi level tied to the valence band's top unless they name the conduction band. Where a strain splits either edge, dipoles and slopes take its mean, while the series takes the highest valence state and the lowest conduction one. Germanium's gap and conduction edge are taken at L, as in the real crystal, though a method can put Γ lower. Under biaxial strain the crystal is a film on the named plane with a free face, and under uniaxial stress a bar along the named direction with free sides, both by linear elasticity. Slopes are for the printed orientation under each equivalent plane or direction. The series takes at each sign the one that lowers the energy most, as if the defect could turn. Each charge is oriented and turned by itself, so the difference of two charges' printed slopes needn't be a level's.", "notes": ["In this host relaxation volumes, and the slopes that follow from them, depend on the supercell's size. In r²SCAN a larger supercell changed 9 of 13 tested states' relaxation volumes in this host by 12 to 36%.", "At the charge -1: Another spin lay close in the search, so the spin is uncertain.", "By the search it can also take the charge -3, at which it wasn't strained.", "At a biaxial strain of -1% in HSE06, the charge 0 may have changed its form, as an atom moved 0.23 Å and its energy is 29 meV lower than the stresses account for.", "At a uniaxial strain of -1% in HSE06, the charge 0 may have changed its form, as an atom moved 0.23 Å and its energy is 29 meV lower than the stresses account for."], "host_crystal": {"space_group": "Fd-3m", "a_b_c_Å": {"HSE06": [5.686, 5.686, 5.686], "DD-r²SCAN": [5.667, 5.667, 5.667], "r²SCAN": [5.676, 5.676, 5.676]}, "volume_per_atom_Å3": {"HSE06": 22.98, "DD-r²SCAN": 22.75, "r²SCAN": 22.86}, "bulk_modulus_GPa": {"HSE06": 72, "DD-r²SCAN": 74, "r²SCAN": 72}, "elastic_constants_in_HSE06_GPa": {"C11": 128, "C12": 44, "C44": 68}, "band_gap_eV": {"HSE06": 0.74, "DD-r²SCAN": 0.67, "r²SCAN": 0.43}, "gap_under_pressure_meV_per_GPa": {"HSE06": 50.6, "DD-r²SCAN": 48.3, "r²SCAN": 46.5}, "dipole_to_add_per_unit_charge_for_the_conduction_band_in_HSE06_eV": [3.7, 3.7, 3.7, 0.0, 0.0, 0.0]}, "states": [{"charge": 0, "net_spin_μB": 1, "structure_in_HSE06": {"point_group_within_0.04_Å": "m", "in_words": "One Bi has 3 Ge at 2.76 to 2.77 Å, and lies 0.60 Å from a site of Ge, which in the perfect crystal has 4 neighbours at a mean 2.46 Å. A site of Ge, which in the perfect crystal has 4 neighbours at a mean 2.46 Å, is empty, with 1 Bi at 1.87 Å and 3 Ge at 2.27 to 2.28 Å from its middle. The largest moments, in μB, are 0.25 on Ge, 0.25 on Ge and -0.15 on Ge.", "nearest_atoms_Å": ["Bi -0.54 -0.54 0.53", "Ge -0.74 1.90 -1.82", "Ge 1.88 1.89 0.72", "Ge 1.90 -0.75 -1.82", "Ge -2.34 -2.34 -0.56", "Ge 0.57 -2.33 2.33", "Ge -2.33 0.57 2.33"]}, "Bader_charges_and_volumes_in_HSE06": "Bi +0.21 e and 32.0 Å³", "elastic_dipole_eV": {"HSE06": [-0.7, -0.7, -3.7, -2.0, -2.0, -0.4], "DD-r²SCAN": [-0.4, -0.4, -3.3, -1.0, -1.0, -0.8], "r²SCAN": [-0.8, -0.8, -3.8, -1.8, -1.8, -0.7]}, "relaxation_volume_Å3": {"HSE06": -3.7, "DD-r²SCAN": -3.0, "r²SCAN": -4.0}, "slopes_of_the_formation_energy": {"meV_per_%_of_biaxial_strain": {"(0 0 1)": {"HSE06": -13, "DD-r²SCAN": -14, "r²SCAN": -10}, "(0 1 0), (1 0 0)": {"HSE06": 39, "DD-r²SCAN": 34, "r²SCAN": 40}}, "meV_per_%_of_strain_under_uniaxial_stress": {"[1 1 0]": {"HSE06": -2, "DD-r²SCAN": 1, "r²SCAN": 2}, "[1 -1 0]": {"HSE06": -10, "DD-r²SCAN": -15, "r²SCAN": -12}, "[1 0 -1], [0 1 -1]": {"HSE06": -1, "DD-r²SCAN": 6, "r²SCAN": 1}, "[0 1 1], [1 0 1]": {"HSE06": 39, "DD-r²SCAN": 27, "r²SCAN": 38}}}}, {"charge": -1, "net_spin_μB": 2, "structure_in_HSE06": {"point_group_within_0.04_Å": "3m", "in_words": "One Bi has 3 Ge at 2.76 Å, and lies 0.57 Å from a site of Ge, which in the perfect crystal has 4 neighbours at a mean 2.46 Å. A site of Ge, which in the perfect crystal has 4 neighbours at a mean 2.46 Å, is empty, with 1 Bi at 1.89 Å and 3 Ge at 2.19 to 2.20 Å from its middle. The largest moments, in μB, are 0.23 on Ge, 0.23 on Ge and 0.23 on Ge.", "nearest_atoms_Å": ["Bi -0.55 -0.55 0.55", "Ge -0.69 1.83 -1.83", "Ge 1.83 1.83 0.69", "Ge 1.83 -0.69 -1.83", "Ge -2.33 -2.33 -0.57", "Ge 0.57 -2.33 2.33", "Ge -2.33 0.57 2.33"]}, "Bader_charges_and_volumes_in_HSE06": "Bi +0.25 e and 31.3 Å³", "elastic_dipole_eV": {"HSE06": [-2.2, -2.2, -2.2, -0.9, -0.9, 0.9], "DD-r²SCAN": [-1.8, -1.8, -1.8, -0.6, -0.6, 0.6], "r²SCAN": [-2.0, -2.0, -2.0, -0.4, -0.4, 0.4]}, "relaxation_volume_Å3": {"HSE06": -4.8, "DD-r²SCAN": -4.0, "r²SCAN": -4.4}, "relaxation_volume_with_the_Fermi_level_at_the_conduction_band_Å3": {"HSE06": -12.9, "DD-r²SCAN": -11.7, "r²SCAN": -11.8}, "slopes_of_the_formation_energy": {"meV_per_%_of_biaxial_strain": {"(0 0 1), (0 1 0), (1 0 0)": {"HSE06": 28, "DD-r²SCAN": 24, "r²SCAN": 25}}, "meV_per_%_of_strain_under_uniaxial_stress": {"[1 1 0], [1 0 -1], [0 1 -1]": {"HSE06": 4, "DD-r²SCAN": 5, "r²SCAN": 8}, "[1 -1 0], [0 1 1], [1 0 1]": {"HSE06": 23, "DD-r²SCAN": 18, "r²SCAN": 17}}}}, {"charge": -2, "net_spin_μB": 1, "structure_in_HSE06": {"point_group_within_0.04_Å": "m", "in_words": "One Bi has 3 Ge at 2.76 to 2.77 Å and 2 Ge at 3.24 Å, and lies 0.61 Å from a site of Ge, which in the perfect crystal has 4 neighbours at a mean 2.46 Å. A site of Ge, which in the perfect crystal has 4 neighbours at a mean 2.46 Å, is empty, with 1 Bi at 1.85 Å and 3 Ge at 2.10 to 2.23 Å from its middle. The host's other largest moves are Ge by 0.36 Å and Ge by 0.36 Å. The largest moments, in μB, are 0.26 on Ge.", "nearest_atoms_Å": ["Bi 0.54 -0.53 -0.53", "Ge -1.72 1.79 -0.67", "Ge -1.72 -0.67 1.79", "Ge 0.73 1.83 1.83", "Ge 2.31 -2.34 0.56", "Ge 2.31 0.56 -2.34", "Ge -0.57 -2.32 -2.33"]}, "Bader_charges_and_volumes_in_HSE06": "Bi +0.30 e and 30.3 Å³", "elastic_dipole_eV": {"HSE06": [-2.9, -1.2, -1.2, -3.2, -1.0, -1.0], "DD-r²SCAN": [-2.5, -1.0, -1.0, -3.7, -0.6, -0.6], "r²SCAN": [-2.8, -1.0, -1.0, -3.6, -0.5, -0.5]}, "relaxation_volume_Å3": {"HSE06": -3.9, "DD-r²SCAN": -3.2, "r²SCAN": -3.6}, "relaxation_volume_with_the_Fermi_level_at_the_conduction_band_Å3": {"HSE06": -20.2, "DD-r²SCAN": -18.7, "r²SCAN": -18.5}, "slopes_of_the_formation_energy": {"meV_per_%_of_biaxial_strain": {"(0 0 1), (0 1 0)": {"HSE06": 32, "DD-r²SCAN": 28, "r²SCAN": 31}, "(1 0 0)": {"HSE06": 5, "DD-r²SCAN": 2, "r²SCAN": 1}}, "meV_per_%_of_strain_under_uniaxial_stress": {"[1 1 0], [1 0 1]": {"HSE06": 27, "DD-r²SCAN": 20, "r²SCAN": 20}, "[1 -1 0], [1 0 -1]": {"HSE06": 5, "DD-r²SCAN": 7, "r²SCAN": 10}, "[0 1 1]": {"HSE06": 36, "DD-r²SCAN": 38, "r²SCAN": 37}, "[0 1 -1]": {"HSE06": -31, "DD-r²SCAN": -36, "r²SCAN": -36}}}}], "levels": [{"transition": "(0/-1)", "above_the_valence_band_eV": {"HSE06": 0.17, "DD-r²SCAN": 0.15, "r²SCAN": 0.06}, "growth_of_its_distance_from_the_valence_band_meV_per_GPa": {"HSE06": -6, "DD-r²SCAN": -6, "r²SCAN": -2}, "growth_of_its_distance_from_the_conduction_band_meV_per_GPa": {"HSE06": 57, "DD-r²SCAN": 54, "r²SCAN": 49}}, {"transition": "(-1/-2)", "above_the_valence_band_eV": {"HSE06": 0.43, "DD-r²SCAN": 0.39, "r²SCAN": 0.29}, "growth_of_its_distance_from_the_valence_band_meV_per_GPa": {"HSE06": 5, "DD-r²SCAN": 4, "r²SCAN": 5}, "growth_of_its_distance_from_the_conduction_band_meV_per_GPa": {"HSE06": 45, "DD-r²SCAN": 44, "r²SCAN": 42}}], "agreement_of_the_methods": "Each of the defect's volumes and slopes has 3 methods. Of the 21 that aren't close to zero, they agree on every sign, and their range is a median 17% of the largest size. They agree on the order of the charges' volumes.", "series_in_HSE06": {"hydrostatic_pressure": {"volume_change_%": [-1.5, 0.0, 1.5], "pressure_GPa": [1.13, 0.0, -1.04], "band_gap_eV": [0.796, 0.74, 0.686], "charge_0": {"change_in_formation_energy_meV": [-35, 0, 16], "mean_distance_from_Bi_to_its_3_nearest_Ge_Å": [2.751, 2.765, 2.774], "mean_distance_from_an_empty_site_of_Ge_to_its_neighbours_Å": [2.124, 2.171, 2.22]}, "charge_-1": {"change_in_formation_energy_meV": [-40, 0, 25], "mean_distance_from_Bi_to_its_3_nearest_Ge_Å": [2.744, 2.756, 2.766], "mean_distance_from_an_empty_site_of_Ge_to_its_neighbours_Å": [2.085, 2.118, 2.151]}, "charge_-2": {"change_in_formation_energy_meV": [-35, 0, 20], "mean_distance_from_Bi_to_its_3_nearest_Ge_Å": [2.748, 2.761, 2.772], "mean_distance_from_an_empty_site_of_Ge_to_its_neighbours_Å": [2.043, 2.072, 2.102]}, "(0/-1)_above_the_valence_band_eV": [0.164, 0.169, 0.178], "(-1/-2)_above_the_valence_band_eV": [0.433, 0.428, 0.424]}, "biaxial_strain_on_(0 0 1)_unless_another_is_named": {"strain_%": [-2.0, -1.0, 0.0, 1.0, 2.0], "stress_GPa": [-3.05, -1.47, 0.0, 1.36, 2.62], "volume_change_per_unit_strain": 1.3, "band_gap_eV": [0.715, 0.735, 0.74, 0.598, 0.45], "rise_of_the_valence_top_beyond_its_mean_slope_meV": [101, 48, 0, 91, 179], "what_spin–orbit_coupling_would_add_to_that_rise_meV": [1, 0, 0, -35, -54], "charge_0": {"plane": ["(0 1 0)", "(0 1 0)", null, "(0 0 1)", "(0 0 1)"], "change_in_formation_energy_meV": [-333, -134, 0, -31, -90], "mean_distance_from_Bi_to_its_3_nearest_Ge_Å": [2.736, 2.743, 2.765, 2.771, 2.777], "mean_distance_from_an_empty_site_of_Ge_to_its_neighbours_Å": [2.089, 2.118, 2.171, 2.202, 2.23]}, "charge_-1": {"change_in_formation_energy_meV": [-291, -112, 0, -90, -211], "mean_distance_from_Bi_to_its_3_nearest_Ge_Å": [2.744, 2.75, 2.756, 2.767, 2.777], "mean_distance_from_an_empty_site_of_Ge_to_its_neighbours_Å": [2.066, 2.093, 2.118, 2.152, 2.184]}, "charge_-2": {"plane": ["(0 0 1)", "(0 0 1)", null, "(1 0 0)", "(1 0 0)"], "change_in_formation_energy_meV": [-392, -173, 0, -193, -408], "mean_distance_from_Bi_to_its_3_nearest_Ge_Å": [2.733, 2.744, 2.761, 2.767, 2.775], "mean_distance_from_an_empty_site_of_Ge_to_its_neighbours_Å": [2.02, 2.04, 2.072, 2.091, 2.114]}, "(0/-1)_above_the_valence_band_eV": [0.212, 0.191, 0.169, 0.11, 0.049], "(-1/-2)_above_the_valence_band_eV": [0.327, 0.367, 0.428, 0.325, 0.231]}, "uniaxial_stress_along_[1 1 0]_unless_another_is_named": {"strain_%": [-1.0, 0.0, 1.0], "stress_GPa": [-1.42, 0.0, 1.35], "volume_change_per_unit_strain": 0.64, "band_gap_eV": [0.639, 0.74, 0.616], "rise_of_the_valence_top_beyond_its_mean_slope_meV": [68, 0, 44], "what_spin–orbit_coupling_would_add_to_that_rise_meV": [-27, 0, -12], "charge_0": {"direction": ["[0 1 1]", null, "[1 -1 0]"], "change_in_formation_energy_meV": [-116, 0, -19], "mean_distance_from_Bi_to_its_3_nearest_Ge_Å": [2.741, 2.765, 2.776], "mean_distance_from_an_empty_site_of_Ge_to_its_neighbours_Å": [2.133, 2.171, 2.193]}, "charge_-1": {"direction": ["[1 -1 0]", null, "[1 1 0]"], "change_in_formation_energy_meV": [-104, 0, -50], "mean_distance_from_Bi_to_its_3_nearest_Ge_Å": [2.745, 2.756, 2.755], "mean_distance_from_an_empty_site_of_Ge_to_its_neighbours_Å": [2.101, 2.118, 2.129]}, "charge_-2": {"direction": ["[0 1 1]", null, "[0 1 -1]"], "change_in_formation_energy_meV": [-186, 0, -124], "mean_distance_from_Bi_to_its_3_nearest_Ge_Å": [2.772, 2.761, 2.772], "mean_distance_from_an_empty_site_of_Ge_to_its_neighbours_Å": [2.065, 2.072, 2.086]}, "(0/-1)_above_the_valence_band_eV": [0.181, 0.169, 0.138], "(-1/-2)_above_the_valence_band_eV": [0.346, 0.428, 0.355]}}, "run_times": ["HSE06 relaxation and search for lower states of the perfect supercell, in the DFT code (256 atoms): 84 s on one H200.", "HSE06 relaxation and search for lower states, in the DFT code, 5 runs (255 atoms): 116 to 210 s each on one H100.", "HSE06 relaxations and searches for lower states under strain of the perfect supercell, in the DFT code, 8 runs (256 atoms): 146 to 286 s each on one H200.", "HSE06 relaxations and searches for lower states under strain, in the DFT code, 3 runs (255 atoms): 760 to 943 s each on one H100.", "r²SCAN relaxation and search for lower states of the perfect supercell, in the DFT code (256 atoms): 252 s on 32 vCPUs (AMD EPYC).", "r²SCAN relaxation, in the DFT code, 5 runs (255 atoms): 363 to 853 s each on 32 vCPUs (AMD EPYC 9755).", "r²SCAN relaxation, in the DFT code (255 atoms): 481 s on 16 vCPUs (AMD EPYC 9755).", "HSE06 relaxation, in the DFT code, 2 runs (255 atoms): 44 to 49 s each on one H100.", "DD-r²SCAN relaxation and search for lower states of the perfect supercell, in the DFT code (256 atoms): 108 s on one H200.", "DD-r²SCAN relaxation and search for lower states, in the DFT code, 3 runs (255 atoms): 125 to 215 s each on one H100.", "r²SCAN relaxation and search for lower states, in the DFT code, 3 runs (255 atoms): 1,169 to 1,908 s each on 32 vCPUs (AMD EPYC 9755, Intel Xeon 6975P-C)."]}